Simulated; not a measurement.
{"series": "Reactions with HCOOH in the gas: protolysis, by its H–HCOO, at a precursor's CH2CHCH2", "what_changes": "the precursor, which may be a fragment of one or the product of its earlier exchanges, and may never have been made", "about": "These values are gathered from the members' own records, and the series may have further members that aren't given here. A pair of members is compared in the methods that have both. The methods disagree on it if two put it in opposite orders, each by more than any stated margin, and it's otherwise too close to tell if one is within that margin. Signs are counted likewise. A percentage is null where the mean size is within the margin. Agreement between methods doesn't show that they're right.", "quantities": [{"quantity": "the reaction's enthalpy at 298 K, in kJ/mol", "methods_and_checks": ["Single points in def2-TZVPD in PySCF, on ωB97X-D3(BJ) structures (or in a few cases ωB97X-V's) that the learned potential OrbMol-v2 proposed, with harmonic thermal terms. Each is one reaction of free molecules in the gas, which was listed by rule, and the pair may react faster in another way. Against measurements on small molecules, ωB97M-V missed three of our five marks. Its reaction enthalpies are off by 7 kJ/mol on average (8%) in 27 cases with no transition metal, which passed, and by 20 (24%) in 14 with one, which missed. Its 16 rates of abstraction are off threefold on average, which passed. Its 12 other rates are off twentyfold, and their changes between like cases by 106%, which missed. The worst are its only two of transition metals: Ti(NMe2)4 with NH3 is ten million times too slow, for no known reason, and Fe(CO)4 with H2, which changes spin, 20,000 times too fast. Its 20 activation energies are off by 7 kJ/mol (42%), which missed. In that order CCSD(T), which lacks that Ti case, is off by 6%, 16%, elevenfold, eightfold and 21%. Four more cases have no calculated rate. Nearly all the rates are of silanes and germanes, and none is of Mo, W, Ru, Rh or Ir, nor of an exchange between centres, a silylation, an addition to an oxo or a transfer of O."], "members": [{"member": "Co(CH2CHCH2)(CO)3 + HCOOH → Co(HCOO)(CO)3 + CH3CHCH2 (Co(HCOO)(CO)3 as a triplet)", "note": "Its own record has doubts.", "ωB97M-V": -46.4, "PW6B95-D3(BJ)": -38.2, "PBE0-D3(BJ)": -17.1, "r²SCAN-D4": 39.0}, {"member": "Ir(CH2CHCH2)(CO)3 + HCOOH → Ir(HCOO)(CO)3 + CH3CHCH2", "ωB97M-V": -14.7, "PW6B95-D3(BJ)": -22.2, "PBE0-D3(BJ)": -5.9, "r²SCAN-D4": -17.0}, {"member": "Mo(CH2CHCH2)4 + HCOOH → Mo(CH2CHCH2)3(HCOO) + CH3CHCH2", "note": "Its own record has doubts.", "ωB97M-V": -93.5, "PW6B95-D3(BJ)": -85.0, "PBE0-D3(BJ)": -78.7, "r²SCAN-D4": -99.8}, {"member": "Mo(CH2CHCH2)Cp(CO)2 + HCOOH → Mo(HCOO)Cp(CO)2 + CH3CHCH2 (Cp is cyclopentadienyl, C5H5)", "note": "Its own record has doubts.", "ωB97M-V": -15.1, "PW6B95-D3(BJ)": -8.0, "PBE0-D3(BJ)": 7.3, "r²SCAN-D4": -10.3}, {"member": "Ni(CH2CHCH2)2 + HCOOH → Ni(CH2CHCH2)(HCOO) + CH3CHCH2", "note": "Its own record has doubts.", "ωB97M-V": -44.1, "PW6B95-D3(BJ)": -42.2, "PBE0-D3(BJ)": -30.5, "r²SCAN-D4": -27.6}, {"member": "Ni(CH2CHCH2)Cp + HCOOH → Ni(HCOO)Cp + CH3CHCH2 (Cp is cyclopentadienyl, C5H5) (Ni(HCOO)Cp as a triplet)", "note": "Its own record has doubts.", "ωB97M-V": -53.5, "PW6B95-D3(BJ)": -54.0, "PBE0-D3(BJ)": -46.4, "r²SCAN-D4": -7.0}, {"member": "Pt(CH2CHCH2)2 + HCOOH → Pt(CH2CHCH2)(HCOO) + CH3CHCH2", "note": "Its own record has doubts.", "ωB97M-V": -7.0, "PW6B95-D3(BJ)": -7.3, "PBE0-D3(BJ)": 4.5, "r²SCAN-D4": -7.4}, {"member": "Rh(CH2CHCH2)(CO)2 + HCOOH → Rh(HCOO)(CO)2 + CH3CHCH2", "note": "Its own record has doubts.", "ωB97M-V": -4.8, "PW6B95-D3(BJ)": -3.1, "PBE0-D3(BJ)": 5.1, "r²SCAN-D4": -5.9}, {"member": "Rh(CH2CHCH2)3 + HCOOH → Rh(CH2CHCH2)2(HCOO) + CH3CHCH2", "note": "Its own record has doubts.", "ωB97M-V": -44.5, "PW6B95-D3(BJ)": -44.6, "PBE0-D3(BJ)": -33.1, "r²SCAN-D4": -46.5}, {"member": "Ru(CH2CHCH2)2(cod) + HCOOH → Ru(CH2CHCH2)(HCOO)(cod) + CH3CHCH2 (cod is 1,5-cyclooctadiene, C8H12)", "note": "Its own record has doubts.", "ωB97M-V": -30.2, "PW6B95-D3(BJ)": -27.2, "PBE0-D3(BJ)": -18.6, "r²SCAN-D4": -35.6}], "agreement": {"margin": 4.0, "all methods": {"on_each_member's_sign": {"agree": 6, "disagree": 4}, "on_each_pair's_order": {"agree": 25, "disagree": 10, "too_close_to_tell": 10}}, "PW6B95-D3(BJ) against ωB97M-V": {"on_each_member's_sign": {"agree": 9, "disagree": 0, "too_close_to_tell": 1}, "on_each_pair's_order": {"agree": 39, "disagree": 0, "too_close_to_tell": 6}, "mean_difference": 2.2, "mean_absolute_difference_as_percent_of_the_mean_size": 11.0, "mean_absolute_difference_in_changes_between_members_as_percent_of_their_mean_size": 18.2}, "PBE0-D3(BJ) against ωB97M-V": {"on_each_member's_sign": {"agree": 7, "disagree": 3}, "on_each_pair's_order": {"agree": 37, "disagree": 0, "too_close_to_tell": 8}, "mean_difference": 14.0, "mean_absolute_difference_as_percent_of_the_mean_size": 39.7, "mean_absolute_difference_in_changes_between_members_as_percent_of_their_mean_size": 23.6}, "r²SCAN-D4 against ωB97M-V": {"on_each_member's_sign": {"agree": 9, "disagree": 1}, "on_each_pair's_order": {"agree": 26, "disagree": 10, "too_close_to_tell": 9}, "mean_difference": 13.6, "mean_absolute_difference_as_percent_of_the_mean_size": 48.2, "mean_absolute_difference_in_changes_between_members_as_percent_of_their_mean_size": 94.2}}}, {"quantity": "the enthalpy of the fastest path's highest saddle over the free reactants at 298 K, in kJ/mol", "methods_and_checks": ["Single points in def2-TZVPD in PySCF, on ωB97X-D3(BJ) structures (or in a few cases ωB97X-V's) that the learned potential OrbMol-v2 proposed, with harmonic thermal terms. Each is one reaction of free molecules in the gas, which was listed by rule, and the pair may react faster in another way. Against measurements on small molecules, ωB97M-V missed three of our five marks. Its reaction enthalpies are off by 7 kJ/mol on average (8%) in 27 cases with no transition metal, which passed, and by 20 (24%) in 14 with one, which missed. Its 16 rates of abstraction are off threefold on average, which passed. Its 12 other rates are off twentyfold, and their changes between like cases by 106%, which missed. The worst are its only two of transition metals: Ti(NMe2)4 with NH3 is ten million times too slow, for no known reason, and Fe(CO)4 with H2, which changes spin, 20,000 times too fast. Its 20 activation energies are off by 7 kJ/mol (42%), which missed. In that order CCSD(T), which lacks that Ti case, is off by 6%, 16%, elevenfold, eightfold and 21%. Four more cases have no calculated rate. Nearly all the rates are of silanes and germanes, and none is of Mo, W, Ru, Rh or Ir, nor of an exchange between centres, a silylation, an addition to an oxo or a transfer of O."], "members": [{"member": "Co(CH2CHCH2)(CO)3 + HCOOH → Co(HCOO)(CO)3 + CH3CHCH2 (Co(HCOO)(CO)3 as a triplet)", "note": "Its own record has doubts.", "ωB97M-V": 62.7, "PW6B95-D3(BJ)": 67.1, "PBE0-D3(BJ)": 78.4, "r²SCAN-D4": 132.2}, {"member": "Ir(CH2CHCH2)(CO)3 + HCOOH → Ir(HCOO)(CO)3 + CH3CHCH2", "ωB97M-V": 104.5, "PW6B95-D3(BJ)": 98.0, "PBE0-D3(BJ)": 91.7, "r²SCAN-D4": 71.1}, {"member": "Mo(CH2CHCH2)4 + HCOOH → Mo(CH2CHCH2)3(HCOO) + CH3CHCH2", "note": "Its own record has doubts.", "ωB97M-V": 93.7, "PW6B95-D3(BJ)": 94.3, "PBE0-D3(BJ)": 96.7, "r²SCAN-D4": 80.1}, {"member": "Mo(CH2CHCH2)Cp(CO)2 + HCOOH → Mo(HCOO)Cp(CO)2 + CH3CHCH2 (Cp is cyclopentadienyl, C5H5)", "note": "Its own record has doubts.", "ωB97M-V": 111.5, "PW6B95-D3(BJ)": 116.8, "PBE0-D3(BJ)": 113.8, "r²SCAN-D4": 109.1}, {"member": "Ni(CH2CHCH2)2 + HCOOH → Ni(CH2CHCH2)(HCOO) + CH3CHCH2", "note": "Its own record has doubts.", "ωB97M-V": 34.6, "PW6B95-D3(BJ)": 38.4, "PBE0-D3(BJ)": 26.2, "r²SCAN-D4": -2.1}, {"member": "Ni(CH2CHCH2)Cp + HCOOH → Ni(HCOO)Cp + CH3CHCH2 (Cp is cyclopentadienyl, C5H5) (Ni(HCOO)Cp as a triplet)", "note": "Its own record has doubts.", "ωB97M-V": 29.8, "PW6B95-D3(BJ)": 32.6, "PBE0-D3(BJ)": 22.3, "r²SCAN-D4": 37.9}, {"member": "Pt(CH2CHCH2)2 + HCOOH → Pt(CH2CHCH2)(HCOO) + CH3CHCH2", "note": "Its own record has doubts.", "ωB97M-V": 53.5, "PW6B95-D3(BJ)": 55.3, "PBE0-D3(BJ)": 41.8, "r²SCAN-D4": 26.9}, {"member": "Rh(CH2CHCH2)(CO)2 + HCOOH → Rh(HCOO)(CO)2 + CH3CHCH2", "note": "Its own record has doubts.", "ωB97M-V": 68.5, "PW6B95-D3(BJ)": 69.6, "PBE0-D3(BJ)": 54.9, "r²SCAN-D4": 37.9}, {"member": "Rh(CH2CHCH2)3 + HCOOH → Rh(CH2CHCH2)2(HCOO) + CH3CHCH2", "note": "Its own record has doubts.", "ωB97M-V": 49.9, "PW6B95-D3(BJ)": 54.2, "PBE0-D3(BJ)": 49.1, "r²SCAN-D4": 39.4}, {"member": "Ru(CH2CHCH2)2(cod) + HCOOH → Ru(CH2CHCH2)(HCOO)(cod) + CH3CHCH2 (cod is 1,5-cyclooctadiene, C8H12)", "note": "Its own record has doubts.", "ωB97M-V": 39.0, "PW6B95-D3(BJ)": 44.9, "PBE0-D3(BJ)": 38.8, "r²SCAN-D4": 26.4}], "agreement": {"margin": 4.0, "all methods": {"on_each_member's_sign": {"agree": 9, "disagree": 0, "too_close_to_tell": 1}, "on_each_pair's_order": {"agree": 32, "disagree": 8, "too_close_to_tell": 5}}, "PW6B95-D3(BJ) against ωB97M-V": {"on_each_member's_sign": {"agree": 10, "disagree": 0}, "on_each_pair's_order": {"agree": 42, "disagree": 0, "too_close_to_tell": 3}, "mean_difference": 2.35, "mean_absolute_difference_as_percent_of_the_mean_size": 5.6, "mean_absolute_difference_in_changes_between_members_as_percent_of_their_mean_size": 10.8}, "PBE0-D3(BJ) against ωB97M-V": {"on_each_member's_sign": {"agree": 10, "disagree": 0}, "on_each_pair's_order": {"agree": 40, "disagree": 2, "too_close_to_tell": 3}, "mean_difference": -3.4, "mean_absolute_difference_as_percent_of_the_mean_size": 11.7, "mean_absolute_difference_in_changes_between_members_as_percent_of_their_mean_size": 30.4}, "r²SCAN-D4 against ωB97M-V": {"on_each_member's_sign": {"agree": 9, "disagree": 0, "too_close_to_tell": 1}, "on_each_pair's_order": {"agree": 32, "disagree": 8, "too_close_to_tell": 5}, "mean_difference": -8.88, "mean_absolute_difference_as_percent_of_the_mean_size": 37.7, "mean_absolute_difference_in_changes_between_members_as_percent_of_their_mean_size": 91.9}}}]}